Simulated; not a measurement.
{"formula": "Ba3As2S7", "space_group": "C2/c", "property": "orbital make-up of the electronic states", "method": {"name": "r²SCAN+rVV10, with Löwdin's projections of the states", "program": "our DFT code", "known_error": "In our tests on 61 crystals, our DFT code and VASP agreed within 0.05 eV on a centre and 1 point on a share nine times in ten, but another choice of orbitals often changes a share by 10 to 60% of itself, and typically moves a centre by 0.1 eV, or by 0.3 for an early metal's d and 0.7 for a metal's p."}, "notes": ["Our DFT code projects the states on free atoms' orbitals, made orthogonal by Löwdin's method, and our own script averages over energy, so counts and shares are approximate.", "A shell's centre is the mean energy of the middle 80% of its filled states, over all its element's atoms, and its marks are the means around their 10% and 90% points. Its count includes its share of the bonds, so a formally empty shell has one too.", "Energies are from the valence-band top, and states are counted down to −17 eV. A shell may have gaps between its marks, so its centre is a mean and needn't be a level. Weight in a distant band can pull a mark far out, and the centre too.", "The shares of the highest filled and the lowest empty state are means over any states that are degenerate with them. Those within 0.3 eV can differ, since a flatter band nearby can outweigh that state.", "The rest of the states lies in shells that aren't named, such as most elements' outer s, or in no orbital, as between the atoms. Most metals' empty p shells aren't projected on, so their neighbours' counts and shares take in part of that weight.", "The empty d shell of Ba is projected on for the shares, and not for the counts.", "The d shell of Ba is wide enough to take in part of the neighbours' states, so its weight in the filled states can be too high.", "These states are calculated without spin–orbit coupling, which would split Ba 5p.", "The remaining notes are on the crystal's structure and ground state.", "The gap in r²SCAN+rVV10 is typically 20 to 30% too narrow, by our tests."], "structure": {"cell": {"a": 18.323, "b": 12.146, "c": 13.07, "beta": 110.54}, "sites": [["Ba", "8f", 0.0964, 0.0055, 0.1698], ["Ba", "8f", 0.109, 0.495, 0.6811], ["Ba", "8f", 0.1309, 0.2594, 0.4415], ["As", "8f", 0.0779, 0.2886, 0.9143], ["As", "8f", 0.2206, 0.0168, 0.9831], ["S", "8f", 0.046, 0.25, 0.6179], ["S", "8f", 0.0544, 0.2592, 0.1788], ["S", "8f", 0.0756, 0.4749, 0.9136], ["S", "8f", 0.0875, -0.0024, 0.414], ["S", "8f", 0.1381, 0.2558, 0.1058], ["S", "8f", 0.2428, 0.0974, 0.6277], ["S", "8f", 0.2442, 0.1012, 0.3643]], "relaxed_in": "r²SCAN+rVV10", "starting_structure": "a guess, made by putting other elements into another crystal's structure, and relaxing or resizing it with learned potentials"}, "values": {"filled_shells": {"Ba 5p": {"electrons_per_atom": 6.0, "centre_eV": -11.87, "lower_mark_eV": -12.6, "upper_mark_eV": -11.0}, "As 4s": {"electrons_per_atom": 1.8, "centre_eV": -10.07, "lower_mark_eV": -14.3, "upper_mark_eV": -2.6}, "As 4p": {"electrons_per_atom": 2.8, "centre_eV": null, "lower_mark_eV": null, "upper_mark_eV": -0.9}, "S 3p": {"electrons_per_atom": 4.8, "centre_eV": -1.95, "lower_mark_eV": -5.3, "upper_mark_eV": -0.4}}, "shares_within_0.3_eV_of_the_valence_band_top_percent": {"S 3p": 79, "As 4p": 10, "Ba 5d": 4, "As 4s": 4, "the rest": 3}, "shares_within_0.3_eV_of_the_conduction_band_bottom_percent": {"S 3p": 56, "As 4p": 14, "Ba 5d": 8, "As 4s": 2, "the rest": 20}, "shares_of_the_highest_filled_state_percent": {"S 3p": 74, "As 4p": 13, "As 4s": 6, "Ba 5d": 5, "the rest": 2}, "shares_of_the_lowest_empty_state_percent": {"S 3p": 52, "As 4p": 16, "Ba 5d": 8, "As 4s": 3, "the rest": 20}}, "ground_state": {"method": "r²SCAN+rVV10", "program": "our DFT code", "energy_above_hull_meV_per_atom": 7, "magnetic_order": "none"}, "notes_on_the_results": {"notes": ["Part of As 4p lies far down, among the s bands, which pull its lower mark down to −11.9 eV, and can pull its centre too, which comes out at −4.11 eV, so neither is given as a value.", "The highest energy at which Ba 5p holds most of the states is −11.63 eV, with no empty range between that and the next filled states."]}, "run_times": {"this_property": ["Our DFT code, r²SCAN+rVV10 single point with density of states, 2 runs (48 atoms, 3×3×3 k-mesh, 180-point k-mesh for the density of states): 4.8 to 5.5 min each on 16 vCPUs (AMD EPYC).", "Of these, the runs added for the analysis of the shells (methods run: r²SCAN+rVV10) used 77 vCPU-minutes.", "Of these, the runs added for the analysis of the band edges (methods run: r²SCAN+rVV10) used 88 vCPU-minutes.", "A calculation may also rest on runs that weren't added for it."]}}